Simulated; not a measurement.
{"property": "energy of slip along a plane", "host": "SiC", "host_structure": "6H", "slip": "slip by 1/3[1 -1 0 0] on (0 0 0 1), in the glide set", "condition": "−2% of biaxial strain", "series": ["The slip by 1/3[1 -1 0 0] on (0 0 0 1), in the glide set in 6H-SiC, by biaxial strain"], "definition": "It's the generalised stacking-fault energy: the excess over the perfect crystal, for each unit of area, as the crystal above a plane slips on that below. Its highest value is the unstable fault energy, and isn't a dislocation's Peierls barrier. On the straight path the atoms and the cell relax only along the normal. No atom relaxes along the vector, and the plane keeps its smallest cell, so a lower route may exist. Where the plane has unlike gaps between its layers of atoms, the curve is for one of them, which the structure shows. The strain lies in the fault's plane, and the crystal is free along the normal.", "method": "r²SCAN, with plane waves and PAW, in a leaning periodic cell of 24 atoms with no vacuum, and one slip plane in its 30 Å. The learned potential PET-MAD mapped 77 shifts, up to 0.6 Å to either side of the straight path, in the unstrained neutral crystal. It found no route over 4% lower, and r²SCAN's top fell by under 2% when it was shaken and freed sideways. The plane waves faded out smoothly about a cutoff of 390 eV, with Gaussian smearing of 0.05 eV, and energies are taken to zero width. It was relaxed on 9×9×1 k-points, and its energy is on 15×15×1. The DFT code's search for lower electronic states ran on each final structure, and included magnetic ones. HSE06, PBEsol and LDA repeated the highest points and the end as single points on r²SCAN's structures, at 390, 390 and 390 eV. The structures were scaled by 1.000 for PBEsol and 0.994 for LDA, which brings the pure host to that functional's own volume. HSE06 took the coarser mesh, and its energies add r²SCAN's change from that to the finer one. There is no spin–orbit coupling, and no vibration or temperature. Neighbours are listed out to 2.30 Å, or to 1.22 times the nearest one's distance if that is more.", "known_errors": "The energy of slip hasn't been checked against measurements. Cells half as long again moved six curves' tops by 0.3% on average. A search on a wider grid, with about four times the points, found no lower unbroken path for any of 20 curves drawn at random. The effect of strain or of carriers hasn't been checked against measurements.", "geometry_r2SCAN": {"vector_in_the_printed_cells_ang": [0.0, 1.742, 0.0], "its_length_ang": 1.742, "gap_between_the_atomic_planes_ang": 0.64}, "straight_path": {"highest_energy_mJ_per_m2": {"r2SCAN": 3434, "HSE06": 3518, "PBEsol": 3253, "LDA": 3362}, "agreement": "The methods agree on the sign. They span 265, or 8% of their mean size.", "its_share_of_the_vector": 0.5, "steepest_slope_r2SCAN_GPa": 63.01, "curve_r2SCAN": {"share_of_the_vector": [0.1, 0.2, 0.3, 0.4, 0.5, 0.6, 0.7, 0.8, 0.9, 1.0], "energy_mJ_per_m2": [499, 1532, 2543, 3211, 3434, 3200, 2522, 1517, 495, 2.5], "restoring_stress_GPa": [50.42, 62.78, 50.2, 25.91, -0.33, -26.45, -50.39, -62.23, -49.77, 0.0], "expansion_along_the_normal_ang": [0.02, 0.05, 0.09, 0.12, 0.13, 0.12, 0.08, 0.05, 0.02, 0.0], "gap_on_the_mesh_eV": [1.77, 0.8, 0.04, 0.0, 0.0, 0.0, 0.14, 0.88, 1.74, 2.16], "shortest_distance_across_the_plane_ang": ["C–Si 1.79", "C–Si 1.75", "C–Si 1.73", "C–Si 1.73", "C–Si 1.72", "C–Si 1.73", "C–Si 1.73", "C–Si 1.75", "C–Si 1.79", "C–Si 1.86"]}, "at_the_highest_point_r2SCAN": {"on_the_coarser_mesh_mJ_per_m2": 3435, "nearest_inequivalent_atoms": [{"element": "C", "height_ang": -2.92, "neighbours_ang": "3 Si at 1.857, 1 Si at 1.880", "bader_charge_e": -2.92}, {"element": "Si", "height_ang": -2.27, "neighbours_ang": "4 C at 1.856", "bader_charge_e": 2.94}, {"element": "C", "height_ang": -0.42, "neighbours_ang": "2 Si at 1.725, 1 Si at 1.853", "bader_charge_e": -2.82}, {"element": "Si", "height_ang": 0.42, "neighbours_ang": "2 C at 1.725, 1 C at 1.859", "bader_charge_e": 2.82}, {"element": "C", "height_ang": 2.28, "neighbours_ang": "4 Si at 1.857", "bader_charge_e": -2.95}, {"element": "Si", "height_ang": 2.92, "neighbours_ang": "3 C at 1.856, 1 C at 1.876", "bader_charge_e": 2.93}], "cell_ang": [[3.017, 0.0, 0.0], [1.508, 2.613, 0.0], [0.0, 0.871, 30.455]], "atoms_ang": ["Si 3.017 1.742 0.311", "C 3.017 1.742 2.189", "Si 1.508 0.871 2.835", "C 1.508 0.871 4.714", "Si 1.508 2.613 5.363", "C 1.508 2.613 7.247", "Si 1.508 0.871 7.892", "C 1.508 0.871 9.771", "Si 3.017 1.742 10.417", "C 3.017 1.742 12.296", "Si 1.508 2.613 12.940", "C 1.508 2.613 14.794", "Si 3.017 2.613 15.630", "C 3.017 2.613 17.489", "Si 1.508 1.742 18.130", "C 1.508 1.742 20.006", "Si 3.017 0.871 20.657", "C 3.017 0.871 22.540", "Si 1.508 1.742 23.185", "C 1.508 1.742 25.064", "Si 3.017 2.613 25.710", "C 3.017 2.613 27.588", "Si 3.017 0.871 28.238", "C 3.017 0.871 30.122"]}}, "energy_at_the_straight_path's_end_mJ_per_m2": {"r2SCAN": 2.5, "HSE06": 2.3, "PBEsol": 3.2, "LDA": 3.2}, "perfect_crystal_r2SCAN": {"space_group": "P6_3mc (186)", "unstrained_cell_to_which_the_indices_refer": {"a_ang": 3.079, "b_ang": 3.079, "c_ang": 15.107, "alpha": 90.0, "beta": 90.0, "gamma": 120.0}, "bulk_modulus_at_fixed_shape_and_sites_GPa": 227, "unstrained_gap_eV": 2.4, "stress_xx_yy_zz_GPa_tension_positive": [-13.5, -13.5, 0.0], "atoms": [{"element": "Si", "neighbours_ang": "3 C at 1.856, 1 C at 1.883", "bader_charge_e": 2.93}, {"element": "C", "neighbours_ang": "3 Si at 1.856, 1 Si at 1.883", "bader_charge_e": -2.93}, {"element": "C", "neighbours_ang": "3 Si at 1.858, 1 Si at 1.883", "bader_charge_e": -2.93}, {"element": "Si", "neighbours_ang": "3 C at 1.858, 1 C at 1.888", "bader_charge_e": 2.92}]}, "run_times": ["r²SCAN relaxation of the perfect crystal, in the DFT code (12 atoms): 18 s on 8 vCPUs (AMD EPYC).", "a search of paths of slip on the learned potential PET-MAD (24 atoms): 42 s on 16 vCPUs (AMD EPYC).", "r²SCAN single points of the perfect crystal, in the DFT code (24 atoms): 34 s on 8 vCPUs (Intel Xeon).", "r²SCAN relaxations and single points along a slip, in the DFT code, 2 runs (24 atoms): 115 to 491 s each on 16 vCPUs (AMD EPYC, Intel Xeon).", "HSE06 single points on r²SCAN's structures, in the DFT code (24 atoms): 321 s on 16 vCPUs (Intel Xeon).", "PBEsol search for the perfect crystal's volume, in the DFT code (12 atoms): 4 s on 8 vCPUs (AMD EPYC).", "PBEsol single points on r²SCAN's structures, in the DFT code (24 atoms): 47 s on 16 vCPUs (AMD EPYC).", "LDA search for the perfect crystal's volume, in the DFT code (12 atoms): 7 s on 8 vCPUs (AMD EPYC).", "LDA single points on r²SCAN's structures, in the DFT code (24 atoms): 35 s on 16 vCPUs (AMD EPYC)."]}